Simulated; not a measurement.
{"formula": "LaCu5In7", "space_group": "Imm2", "property": "plasma frequency and Fermi velocity", "method": {"name": "r²SCAN", "program": "The DFT code and BoltzTraP2 26.3.1", "known_error": "In our tests on 28 metals, its plasma frequencies missed the measured ones by 13% in the median and were mostly too high, most of all in the magnets Fe and FeSn, at 1.7 and 2.6 times the measured."}, "notes": ["BoltzTraP2 interpolated the bands from 991 irreducible k-points. The sums over the Fermi surface are at 300 K, without spin–orbit coupling. The plasma frequency is Drude's, unscreened. All electrons are taken to have one mean free path λ, which isn't calculated. Correlations that make electrons heavier are left out."], "values": {"plasma_frequency_eV": 4.69, "rms_fermi_velocity_1e5_m_per_s": 7.56, "resistivity_times_mean_free_path_1e-16_ohm_m2": 18.1, "lowest_plasma_frequency_eV": 4.54, "highest_plasma_frequency_eV": 4.94, "resistivity_times_mean_free_path_along_best_axis_1e-16_ohm_m2": 16.0, "resistivity_times_mean_free_path_along_worst_axis_1e-16_ohm_m2": 20.1}, "structure": {"cell": {"a": 5.588, "b": 9.461, "c": 9.412}, "sites": [["La", "2a", 0, 0, 0], ["Cu", "2b", 0, 0.5, 0.2688], ["Cu", "8e", 0.2423, 0.2427, 0.7502], ["In", "2a", 0, 0, 0.3462], ["In", "2a", 0, 0, 0.6609], ["In", "2b", 0, 0.5, 0.7303], ["In", "4d", 0, 0.299, 0.4874], ["In", "4d", 0, 0.3425, 0.0154]], "relaxed_in": "r²SCAN", "starting_structure": "a guess, made by putting other elements into a known structure and scaling its cell"}, "ground_state": {"method": "r²SCAN", "program": "dft", "energy_above_hull_meV_per_atom": 55, "magnetic_order": "none"}, "notes_on_the_results": {"notes": ["The plasma frequency is 4.94 eV along a, 4.57 along b and 4.54 along c, with a root mean square of 4.69. On their own k-mesh, these sums have 0.28 states per eV and atom at the Fermi level.", "The resistivity times λ is 16.0 × 10⁻¹⁶ Ω m² along a, 18.6 along b and 20.1 along c, with a harmonic mean of 18.1."]}, "run_times": {"this_property": ["r²SCAN single point with band energies, 7 runs (13 atoms, 180 k-points): from 12 s (bands at 59 k-points) to 86 s (bands at 991 k-points) on 16 vCPUs (AMD EPYC), summing to 5.0 min.", "BoltzTraP2, band interpolation and Boltzmann transport, 4 runs (13 atoms, 6 bands): from 7 s (59 irreducible k-points) to 12 s (991 irreducible k-points) on 4 vCPUs (AMD EPYC), summing to 40 s.", "Together these used 83 vCPU-minutes."]}}